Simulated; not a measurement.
{"material": "amorphous Si₈₀Y₁₅Ti₅ oxynitride with 38% N", "family": "silicate, aluminate and oxynitride glasses", "design": {"Al": 0, "Mg": 0, "Sr": 0, "La": 0, "Y": 15, "Sc": 0, "Ta": 0, "Ti": 5, "nitrogen": 38}, "nominal_atomic_percent": {"Si": 30.56, "Y": 5.73, "Ti": 1.91, "O": 38.31, "N": 23.48}, "method": "One small cell of this glass, which a learned potential quenched from the melt. r²SCAN in the DFT code relaxed the atoms without spin, in a cell whose volume the potential had set, and HSE06 was run on the result. A gap lies between a cell's highest filled and lowest empty levels at Γ, so tail and defect states count. The formation energy is from the elements' crystals and O₂ and N₂ molecules, with no correction. The quench is many orders of magnitude faster than any real melt's, and the glass has no hydrogen or pores, so a deposited film may be denser or lighter. This composition may crystallise, unmix or lose nitrogen when it is really melted.", "check_against_measurements": "None of these values has been checked against measurements.", "atoms_in_the_cell": {"N": 18, "O": 29, "Si": 23, "Ti": 2, "Y": 4}, "shows_crystalline_order": false, "formation_energy_ev_per_atom": -2.264, "r2scan_gap_ev": 2.787, "hse06_gap_ev": 3.982, "relaxation": {"converged": true, "steps": 7, "energy_change_ev": -0.187, "largest_force_left_ev_per_angstrom": 0.052}, "structure_from_the_learned_potential": {"cubic_cell_side_angstrom": 9.899, "positions_angstrom": {"N": [[9.098, 5.762, 6.919], [6.562, 2.555, 3.216], [2.093, 5.076, 6.269], [2.819, 4.617, 0.555], [8.599, 6.718, 0.394], [5.365, 9.718, 8.409], [0.341, 4.634, 1.712], [4.553, 6.638, 5.484], [0.552, 3.212, 7.422], [3.164, 2.865, 8.177], [3.715, 6.447, 8.269], [2.096, 6.962, 0.925], [6.538, 7.243, 7.55], [2.564, 5.771, 3.482], [0.001, 8.654, 1.993], [7.553, 7.101, 4.998], [1.392, 7.695, 5.298], [8.106, 9.306, 9.596]], "O": [[8.991, 2.058, 1.772], [2.665, 9.523, 1.553], [5.992, 3.334, 8.415], [7.318, 8.557, 2.24], [1.07, 5.827, 8.65], [9.837, 5.688, 4.402], [3.546, 1.262, 3.387], [8.132, 0.605, 4.104], [7.645, 5.034, 2.407], [1.32, 2.529, 3.091], [5.684, 9.115, 5.738], [2.535, 2.437, 5.481], [1.26, 2.393, 0.378], [5.11, 1.699, 6.52], [7.717, 4.2, 5.24], [8.152, 4.034, 0.008], [4.838, 7.565, 3.092], [5.765, 3.924, 1.061], [5.139, 4.943, 3.375], [3.174, 9.633, 6.585], [0.999, 9.078, 9.44], [7.77, 1.177, 7.685], [5.266, 0.016, 1.916], [5.539, 7.537, 0.597], [1.372, 0.31, 4.643], [3.766, 1.941, 0.791], [4.575, 4.279, 6.541], [6.805, 1.631, 0.223], [0.418, 9.532, 6.937]], "Si": [[3.784, 5.712, 6.699], [1.692, 9.185, 5.959], [6.143, 7.473, 5.886], [6.941, 0.429, 8.907], [8.422, 5.649, 5.366], [2.168, 1.636, 4.131], [2.102, 3.247, 6.79], [6.296, 4.123, 2.617], [2.799, 2.995, 0.003], [8.67, 5.21, 1.128], [4.728, 3.006, 7.496], [1.475, 6.102, 4.83], [1.897, 5.491, 1.852], [5.692, 8.32, 1.978], [4.78, 0.064, 6.809], [8.525, 8.272, 1.043], [6.715, 3.268, 9.854], [2.521, 6.03, 9.444], [3.778, 0.728, 1.872], [0.449, 2.917, 1.771], [1.421, 8.562, 1.028], [4.26, 6.214, 3.825], [0.503, 4.911, 7.397]], "Ti": [[7.455, 1.219, 2.467], [5.257, 7.713, 8.702]], "Y": [[7.287, 2.17, 5.487], [9.004, 7.554, 8.179], [9.224, 8.57, 4.133], [0.003, 1.012, 8.602]]}}, "structure_relaxed_by_dft": {"cubic_cell_side_angstrom": 9.899, "positions_angstrom": {"N": [[9.086, 5.763, 6.911], [6.603, 2.556, 3.248], [2.07, 5.072, 6.276], [2.822, 4.605, 0.563], [8.609, 6.738, 0.438], [5.376, 9.706, 8.417], [0.338, 4.639, 1.72], [4.528, 6.653, 5.48], [0.524, 3.181, 7.367], [3.148, 2.903, 8.156], [3.654, 6.46, 8.25], [2.063, 6.937, 0.918], [6.459, 7.19, 7.568], [2.549, 5.782, 3.485], [9.897, 8.661, 2.014], [7.524, 7.099, 5.006], [1.409, 7.719, 5.324], [8.134, 9.317, 9.595]], "O": [[9.001, 2.049, 1.782], [2.612, 9.524, 1.538], [5.991, 3.357, 8.426], [7.301, 8.568, 2.256], [1.03, 5.752, 8.682], [9.816, 5.804, 4.386], [3.576, 1.285, 3.337], [8.155, 0.609, 4.139], [7.63, 5.054, 2.409], [1.328, 2.529, 3.082], [5.712, 9.126, 5.755], [2.569, 2.47, 5.45], [1.244, 2.393, 0.364], [5.14, 1.728, 6.526], [7.748, 4.193, 5.205], [8.144, 4.05, 0.023], [4.812, 7.552, 3.058], [5.762, 3.894, 1.089], [5.137, 4.942, 3.39], [3.219, 9.653, 6.585], [0.975, 8.976, 9.407], [7.769, 1.165, 7.673], [5.234, 9.887, 1.861], [5.591, 7.494, 0.588], [1.441, 0.31, 4.609], [3.749, 1.919, 0.746], [4.603, 4.311, 6.538], [6.831, 1.638, 0.216], [0.473, 9.624, 6.907]], "Si": [[3.75, 5.722, 6.699], [1.74, 9.221, 5.949], [6.123, 7.477, 5.895], [6.944, 0.424, 8.909], [8.408, 5.659, 5.363], [2.206, 1.646, 4.107], [2.079, 3.265, 6.755], [6.299, 4.134, 2.626], [2.78, 2.994, 9.885], [8.671, 5.218, 1.137], [4.73, 3.031, 7.496], [1.468, 6.126, 4.844], [1.905, 5.478, 1.855], [5.693, 8.304, 1.957], [4.813, 0.087, 6.827], [8.51, 8.301, 1.072], [6.717, 3.264, 9.865], [2.498, 6.003, 9.436], [3.756, 0.707, 1.829], [0.446, 2.922, 1.774], [1.39, 8.54, 1.02], [4.246, 6.222, 3.825], [0.464, 4.881, 7.404]], "Ti": [[7.498, 1.219, 2.521], [5.212, 7.681, 8.714]], "Y": [[7.357, 2.169, 5.526], [9.065, 7.507, 8.257], [9.249, 8.509, 4.161], [9.897, 0.968, 8.622]]}}, "run_times": ["a learned potential's quench at 7 K/ps in LAMMPS, 4 melts to a run, 4 runs (398 to 403 atoms): 3,973 to 6,467 s each on 4 vCPUs (AMD EPYC).", "a learned potential's quench of 6 small cells in LAMMPS (81 atoms): 376 s on 4 vCPUs (AMD EPYC).", "r²SCAN relaxation, 6 runs (76 to 81 atoms): 21 to 62 s each on 16 vCPUs (AMD EPYC, Intel Xeon).", "r²SCAN single point, 6 runs (76 to 81 atoms): 6 to 11 s each on 16 vCPUs (AMD EPYC, Intel Xeon).", "HSE06 single point, 6 runs (76 to 81 atoms): 12 to 38 s each on 16 vCPUs (AMD EPYC, Intel Xeon)."]}